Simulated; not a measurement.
{"film": "amorphous In–Ga–Sn–Zn oxide (In:Ga:Sn:Zn = 2:1:1:2)", "defect": "an oxygen vacancy", "series": "Oxygen vacancies in amorphous In–Ga–Sn–Zn oxide (In:Ga:Sn:Zn = 2:1:1:2), from site to site", "method": "Plane-wave PAW DFT in our DFT code, at the one k-point (¼, ¼, ¼) and at the film's own fixed lattice. r²SCAN found the structures, with the middle of a smooth cutoff at 330 eV in the searches and then at 540 eV. HSE06, DD-PBE0 and HISS are single points at those structures, at 510 eV. DD-PBE0 has 1/ε∞ = 0.259 of exact exchange, by the film's calculated ε∞, and HISS is a double range-separated hybrid. An even number of electrons was relaxed without spin, and then tested for a lower magnetic state in r²SCAN, but in the hybrids only at saddles with a narrow gap. \"HSE06, relaxed\" is no single point, but has each structure converged again in HSE06. At each charge DFT relaxed starting structures about the site, and for a full shell that stayed there a learned potential proposed more. The lowest form at the site was taken, which needn't be the lowest in the cell. Where hops were searched, it then settled, step by step, into any lower minimum that it reaches with its electrons kept, either over less than 0.2 eV or, if that minimum is no hop away, by a way no higher than its lowest hop. Values are for the settled form unless they say otherwise. A vacancy lies at that O site of the perfect film which is left over when all O are matched to those by the least movement, so it can move while trapped electrons stay on some of the same metals. An ionised one often settles at another site, and its main level then includes that move. Annealing, which wasn't done, would let an ionised one find lower sites and the glass close up further about it, and so raise its levels. Where no other start held two electrons, some moved metals or an O by 1 to 3 Å to make room for them, and how fast such a form arises is unknown. A hop moves an O or H by over 1.5 Å to another site, or changes what an H is bonded to. It keeps any trapped electrons at every minimum and saddle on its way, and in r²SCAN has a barrier back of at least 0.15 eV. Its barrier is r²SCAN's highest saddle over the start, with no zero-point energy or correction for images. Where it has several, those within 0.1 eV of that one were tested too, and some lower ones, as where its prefactor is large. Its rate adds the waiting time over any of them that lengthens the wait by a quarter or more in some method. An untested one may still be the slowest. A rate is along that one way, and counts no time in any minimum but the start. A hop's end may fall further. A single hop may be undone, so these aren't the activation energies of diffusion. Climbing-image nudged elastic bands (NEBs) ran towards the likeliest neighbouring minima. A saddle was sought at each hump, and any that converged was relaxed down both sides, until saddles, or NEBs with no hump, joined the two ends, or a few rounds had run. The lowest hops found are given, with each sort of end in turn. Rates are from harmonic transition-state theory with quantum modes and no thermal expansion, times Skodje and Truhlar's tunnelling factor for a parabolic barrier. A prefactor is one saddle's rate divided by exp(−barrier/kT), so it includes the zero-point energy, which the barrier leaves out. Every method's rate has r²SCAN's prefactor, in which any other mode within 15 cm⁻¹ of zero counts as 15. The modes are the whole cell's, at the lower cutoff. Structures and charges are r²SCAN's. A metal counts as bonded to O and to H within 2.65 and 2.45 Å for In, 2.35 and 2.2 Å for Ga, 2.6 and 2.35 Å for Sn and 2.5 and 2.25 Å for Zn. A bond to O is broken or made if it passes that by 0.15 Å on both sides. Coordinates are in Å from the O, the vacant site, the H or the middle of two H.", "film's_making": "The film is modelled by 6 cubic and periodic cells of 145 atoms, with no surface and no hydrogen of their own. They're fully oxidised (In at +3, Ga at +3, Sn at +4, Zn at +2), so no cation dopes them, and they have no carriers. A learned potential cooled each from a melt, at 30 K/ps from 1,900 to 700 K, at no pressure. Its cations began mixed at random, and cells so small can't show whether they would separate. 1 more of this film's cells was dropped for beginning to crystallise. r²SCAN relaxed the cells to zero pressure, though a cube keeps a shear stress, mostly of 1 to 2 GPa, and aged them: it put a vacancy (neutral, and +2) or a proton at each O, or a hydride beside each metal atom, relaxed, undid that and relaxed again, and kept forms that were over 0.04 eV lower with no O–O or metal–metal bond. A wider search can still find lower ones. A sputtered or ALD film isn't made so, and its structure may differ.", "known_errors": "A random sample of defects was repeated, across some tens of amorphous oxides of In or Sn with various other cations. At the same structures, 55 r²SCAN barriers differed in VASP by 0.04 eV (root mean square; 5% of their mean). Against the RPA at the same structures, 227 barriers differed by 14% of their mean in r²SCAN, 8% in HSE06, 7% in DD-PBE0 and 18% in HISS (root mean squares). On average r²SCAN's were 7% lower, and HISS's 7% higher. The following tests are of the same methods in amorphous In–Ga–Zn oxides, and not in this film. At 34 sites r²SCAN's search was repeated with twice the effort and another seed. Of their 50 lowest barriers, 37 stayed within 0.05 eV. The rest moved by a median of 24%, and three several-fold, mostly as the defect began in another form. At the full cutoff and with opposite finite differences, 12 hops' r²SCAN prefactors moved by 0.08 of a decade (root mean square; 20%), but the harmonic approximation itself wasn't tested. Converged again in cells eight times as large, in r²SCAN at the lower cutoff, 61 barriers moved by 0.10 eV (root mean square; 12% of their mean), and most where the defect rearranges the film widely. Nine more had saddles whose filled level lay over r²SCAN's conduction edge or within 0.3 eV of it, and at least four of those ionised. Even with their electrons kept at the defect, the nine fell by 25% on average (17% in HSE06 at those structures), and two by over 75%. ", "lab_check": "Nothing that this method gives for defects in this film has been checked against measurements. Against six measured amorphous oxides with Sn or Mg, HSE06's gaps were on average 31% too narrow, and HISS's and DD-PBE0's 12 and 15% off (root mean squares). What follows is of the same method in oxides of In, Ga and Zn alone. We found no measured barrier or rate that is known to be this defect's, so these values are unchecked. Models of films' anneals and transistors' drift that were built on like calculations have missed their tests against measurements.", "cell": {"atoms": "In20 Ga10 Sn10 Zn20 O85", "side_Å": 12.07, "film's_density_g/cm³": 6.36}, "site": "cell 1, site 90 (In2Zn), an O that was chosen at random, apart from its cell's others", "charges": [{"charge": "+2", "start": {"vacant_O_site_in_the_perfect_film": {"its_metals_(and_how_many_O_each_has)": "Zn at 1.93 Å (4 O), In at 2.10 Å (6 O), In at 2.11 Å (6 O)", "Bader_charge_e": -1.29, "electron's_potential_energy_over_the_mean_at_O_eV": 0.55}}, "search": "12 relaxations at neighbouring places, 17 NEBs and 17 saddles", "hops": [{"hop": "the vacancy moves", "saddles_on_the_way": 1, "film's_change": {"furthest_move": "O by 2.02 Å", "move_over_0.5_Å": "10 O, 1 Zn and 2 Ga", "bonds_broken": "7 In–O and 6 Zn–O", "bonds_made": "6 In–O, 2 Ga–O and 4 Zn–O"}, "saddle": {"its_unstable_mode_moves_most": "O", "moving_O's_metals": "Ga at 1.84 Å (5 O), In at 2.12 Å (6 O), In at 2.28 Å (6 O)", "atoms_within_3.5_Å_of_the_moving_O_xyz": "O 0.00 0.00 0.00; Ga -0.45 -1.47 1.01; In 1.52 0.77 -1.26; In -1.75 -0.03 -1.46; O -1.55 -1.98 -0.55; O -0.72 1.75 -1.75; O 2.80 0.08 0.35; O -1.67 -0.66 2.20; Zn -1.85 1.21 1.83; O 1.48 -1.43 2.11; O -2.77 1.28 0.00; In 2.23 0.62 2.25; O 1.46 2.80 -0.74; Zn 1.26 -2.43 -1.77; Zn -1.74 2.82 -0.49; O 1.90 -0.91 -2.64", "imaginary_wavenumber_cm⁻¹": 88}, "end": {"metals_about_the_emptied_site": "InGaSnZn"}, "end_over_the_start_eV": {"r²SCAN": -0.79, "HSE06": -0.69, "DD-PBE0": -0.68, "HISS": -0.55, "HSE06, relaxed": -0.68}, "barrier_eV": {"r²SCAN": 0.49, "HSE06": 0.5, "DD-PBE0": 0.5, "HISS": 0.51, "HSE06, relaxed": 0.49}, "barrier's_range_across_methods": {"eV": 0.02, "percent_of_their_mean": 4}, "zero-point_change_eV": -0.02, "rates": {"100 °C": {"prefactor_THz": 30.0, "log10_of_the_rate_per_second": {"r²SCAN": 6.9, "HSE06": 6.8, "DD-PBE0": 6.7, "HISS": 6.6, "HSE06, relaxed": 6.8}, "range_in_decades": 0.3}, "250 °C": {"prefactor_THz": 31.0, "log10_of_the_rate_per_second": {"r²SCAN": 8.8, "HSE06": 8.7, "DD-PBE0": 8.7, "HISS": 8.6, "HSE06, relaxed": 8.7}, "range_in_decades": 0.2}, "400 °C": {"prefactor_THz": 31.0, "log10_of_the_rate_per_second": {"r²SCAN": 9.8, "HSE06": 9.8, "DD-PBE0": 9.8, "HISS": 9.7, "HSE06, relaxed": 9.8}, "range_in_decades": 0.2}}}, {"hop": "the vacancy moves", "saddles_on_the_way": 3, "film's_change": {"furthest_move": "O by 3.09 Å", "move_over_0.5_Å": "3 O and 1 Zn", "bonds_broken": "5 In–O, 1 Sn–O and 1 Zn–O", "bonds_made": "3 In–O, 1 Ga–O and 2 Zn–O"}, "saddle": {"its_unstable_mode_moves_most": "O", "moving_O's_metals": "Zn at 1.93 Å (3 O), In at 2.08 Å (5 O), Sn at 2.27 Å (6 O)", "atoms_within_3.5_Å_of_the_moving_O_xyz": "O 0.00 0.00 0.00; Zn -1.80 -0.53 -0.46; In 1.66 -0.98 -0.78; Sn -0.92 1.54 1.39; O -2.30 1.26 -0.10; O 0.60 2.55 0.43; In 0.65 1.98 -1.67; O 2.46 1.06 -0.97; O -1.98 0.08 2.37; O 2.81 -1.12 0.96; In 2.68 1.34 1.11; O -2.25 -2.26 -0.87; O 1.10 -3.10 -0.83", "imaginary_wavenumber_cm⁻¹": 58}, "end": {"metals_about_the_emptied_site": "In4"}, "end_over_the_start_eV": {"r²SCAN": 0.04, "HSE06": -0.07, "DD-PBE0": -0.08, "HISS": -0.2, "HSE06, relaxed": -0.09}, "barrier_eV": {"r²SCAN": 0.54, "HSE06": 0.5, "DD-PBE0": 0.49, "HISS": 0.38, "HSE06, relaxed": 0.5}, "barrier's_range_across_methods": {"eV": 0.16, "percent_of_their_mean": 33}, "zero-point_change_eV": 0.03, "rates": {"100 °C": {"prefactor_THz": 0.47, "log10_of_the_rate_per_second": {"r²SCAN": 4.3, "HSE06": 4.9, "DD-PBE0": 5.0, "HISS": 6.5, "HSE06, relaxed": 5.0}, "range_in_decades": 2.2}, "250 °C": {"prefactor_THz": 0.57, "log10_of_the_rate_per_second": {"r²SCAN": 6.5, "HSE06": 6.9, "DD-PBE0": 7.0, "HISS": 8.1, "HSE06, relaxed": 7.0}, "range_in_decades": 1.5}, "400 °C": {"prefactor_THz": 0.63, "log10_of_the_rate_per_second": {"r²SCAN": 7.7, "HSE06": 8.1, "DD-PBE0": 8.1, "HISS": 8.9, "HSE06, relaxed": 8.1}, "range_in_decades": 1.2}}}, {"hop": "the vacancy moves", "saddles_on_the_way": 4, "film's_change": {"furthest_move": "O by 3.24 Å", "move_over_0.5_Å": "5 O and 2 Zn", "bonds_broken": "2 In–O, 1 Ga–O, 1 Sn–O and 3 Zn–O", "bonds_made": "3 In–O, 1 Ga–O and 2 Zn–O"}, "saddle": {"its_unstable_mode_moves_most": "O", "moving_O's_metals": "Zn at 1.90 Å (4 O), In at 2.09 Å (5 O)", "atoms_within_3.5_Å_of_the_moving_O_xyz": "O 0.00 0.00 0.00; Zn -1.32 0.36 1.32; In 2.06 -0.01 0.36; Ga -1.42 -1.93 -0.53; O -0.77 -1.45 -2.20; In 0.21 2.78 -0.21; O -2.45 -1.11 0.78; In 0.65 0.00 -2.76; O 2.26 -0.97 -1.44; O 0.20 0.91 2.87; O 2.11 2.08 0.53; O 0.78 2.01 -2.13; O -1.52 1.05 -2.79; O -2.28 2.03 1.55", "imaginary_wavenumber_cm⁻¹": 158}, "end": {"metals_about_the_emptied_site": "InGa2Sn"}, "end_over_the_start_eV": {"r²SCAN": -0.03, "HSE06": -0.12, "DD-PBE0": -0.13, "HISS": -0.33, "HSE06, relaxed": -0.12}, "barrier_eV": {"r²SCAN": 0.72, "HSE06": 0.7, "DD-PBE0": 0.7, "HISS": 0.71, "HSE06, relaxed": 0.7}, "barrier's_range_across_methods": {"eV": 0.03, "percent_of_their_mean": 4}, "zero-point_change_eV": -0.06, "other_saddles_that_slow_it": [{"over_r²SCAN's_highest_eV": {"r²SCAN": -0.17, "HSE06": -0.15, "DD-PBE0": -0.15, "HISS": -0.1}, "imaginary_wavenumber_cm⁻¹": 85, "zero-point_change_eV": -0.05, "prefactor_THz": {"100 °C": 240.0, "250 °C": 230.0, "400 °C": 220.0}}, {"over_r²SCAN's_highest_eV": {"r²SCAN": -0.2, "HSE06": -0.23, "DD-PBE0": -0.23, "HISS": -0.23}, "imaginary_wavenumber_cm⁻¹": 21, "zero-point_change_eV": -0.04, "prefactor_THz": {"100 °C": 91.0, "250 °C": 89.0, "400 °C": 88.0}}, {"over_r²SCAN's_highest_eV": {"r²SCAN": -0.38, "HSE06": -0.34, "DD-PBE0": -0.34, "HISS": -0.3}, "imaginary_wavenumber_cm⁻¹": 38, "zero-point_change_eV": -0.03, "prefactor_THz": {"100 °C": 16.0, "250 °C": 15.0, "400 °C": 14.0}}], "rates": {"100 °C": {"prefactor_THz": 2700.0, "log10_of_the_rate_per_second": {"r²SCAN": 5.6, "HSE06": 5.9, "DD-PBE0": 5.9, "HISS": 5.7, "HSE06, relaxed": 6.0}, "range_in_decades": 0.3}, "250 °C": {"prefactor_THz": 2500.0, "log10_of_the_rate_per_second": {"r²SCAN": 8.2, "HSE06": 8.4, "DD-PBE0": 8.4, "HISS": 8.1, "HSE06, relaxed": 8.5}, "range_in_decades": 0.3}, "400 °C": {"prefactor_THz": 2500.0, "log10_of_the_rate_per_second": {"r²SCAN": 9.6, "HSE06": 9.7, "DD-PBE0": 9.7, "HISS": 9.4, "HSE06, relaxed": 9.7}, "range_in_decades": 0.3}}, "notes": ["Its prefactor is unusually large, as the modes are much softer at the saddle. The harmonic rate may be too high.", "Its rates count the other saddles given too, while the barrier and the prefactor beside them are those of r²SCAN's highest alone. A height over it is from single points at both saddles, as the search left them, with spin tested only at a narrow gap. Relaxed HSE06 takes HSE06's."]}]}, {"charge": "0", "start": {"vacant_O_site_in_the_perfect_film": {"its_metals_(and_how_many_O_each_has)": "Zn at 1.93 Å (4 O), In at 2.10 Å (6 O), In at 2.11 Å (6 O)", "Bader_charge_e": -1.29, "electron's_potential_energy_over_the_mean_at_O_eV": 0.55}, "trapped_electrons": {"of_the_highest_filled_level": "Zn with 2 O has 20% (and gains 0.56 e), In with 5 O has 14% (and gains 0.50 e)", "closest_of_those_metals": "Zn–In at 2.69 Å, against 3.53 in the perfect film"}}, "search": "13 relaxations at neighbouring places, 13 NEBs and 14 saddles", "ionising": "It can give electrons to the conduction band. In r²SCAN the lowest such way found has its top 0.31 eV over the start. That is only an upper bound, and has no rate, since the band lies well over its true edge at this k-point. That way is lower than any hop that was found at this charge, so in r²SCAN it would probably ionise first.", "hops": [{"hop": "the vacancy moves", "saddles_on_the_way": 2, "film's_change": {"furthest_move": "O by 3.64 Å", "move_over_0.5_Å": "4 O, 1 Zn and 1 Ga", "bonds_broken": "5 In–O, 1 Ga–O, 1 Sn–O and 1 Zn–O", "bonds_made": "3 In–O, 1 Ga–O and 2 Zn–O"}, "saddle": {"its_unstable_mode_moves_most": "O", "moving_O's_metals": "Zn at 1.90 Å (4 O), Zn at 2.00 Å (4 O), In at 2.20 Å (6 O), Ga at 2.23 Å (5 O)", "atoms_within_3.5_Å_of_the_moving_O_xyz": "O 0.00 0.00 0.00; Zn -0.26 0.41 1.83; Zn -0.34 1.82 -0.76; In -0.14 -0.84 -2.03; Ga 0.86 -2.01 0.46; O 0.81 1.01 -2.21; O -0.06 -1.50 2.13; O 1.77 -1.52 -1.18; O -0.48 -2.73 -0.88; O -2.40 0.42 2.02; O 0.04 2.18 2.39; Sn -3.16 0.69 -0.19; O -2.90 -1.50 0.26", "imaginary_wavenumber_cm⁻¹": 77}, "end": {"trapped_electrons": {"of_the_highest_filled_level": "Zn with 3 O has 19% (and gains 0.42 e), Sn with 5 O has 16% (and gains 0.71 e)", "closest_of_those_metals": "Zn–Sn at 2.74 Å, against 3.53 in the perfect film"}, "metals_about_the_emptied_site": "InSnZn2"}, "end_over_the_start_eV": {"r²SCAN": -0.02, "HSE06": -0.01, "DD-PBE0": -0.02, "HISS": -0.08, "HSE06, relaxed": -0.01}, "barrier_eV": {"r²SCAN": 2.3, "HSE06": 2.36, "DD-PBE0": 2.38, "HISS": 2.56, "HSE06, relaxed": 2.35}, "barrier's_range_across_methods": {"eV": 0.26, "percent_of_their_mean": 11}, "zero-point_change_eV": -0.03, "rates": {"100 °C": {"prefactor_THz": 180.0, "log10_of_the_rate_per_second": {"HSE06": -17.6, "DD-PBE0": -17.9, "HISS": -20.4, "HSE06, relaxed": -17.5}, "range_in_decades": 2.9}, "250 °C": {"prefactor_THz": 170.0, "log10_of_the_rate_per_second": {"HSE06": -8.5, "DD-PBE0": -8.7, "HISS": -10.5, "HSE06, relaxed": -8.4}, "range_in_decades": 2.1}, "400 °C": {"prefactor_THz": 170.0, "log10_of_the_rate_per_second": {"HSE06": -3.4, "DD-PBE0": -3.6, "HISS": -5.0, "HSE06, relaxed": -3.4}, "range_in_decades": 1.6}}, "notes": ["At the saddle, in r²SCAN, the highest filled level lies over the conduction edge or within 0.3 eV of it, so in a larger cell the band may take its electrons."]}], "notes": ["The search went on past any minimum in which its electrons stayed on the same two metals, or in the same lone pair of a Sn, Sb or Ge, and counted that as its own site."]}], "note_on_the_runs": "A run of rough relaxations has up to four, with the time of all and the steps of the longest.", "run_times": ["rough r²SCAN relaxations of a search, in our DFT code, 7 runs (144 atoms): 165 to 790 s each on 4 vCPUs (AMD EPYC, Intel Xeon).", "rough r²SCAN bands, with their saddles and descents, in our DFT code, 30 runs (144 atoms): 200 to 2,274 s each on 4 vCPUs (AMD EPYC, Intel Xeon).", "r²SCAN saddle search and single point, in our DFT code, 5 runs (144 atoms): 162 to 487 s each on 8 vCPUs (AMD EPYC, Intel Xeon).", "single points in HSE06, DD-PBE0, HISS, with the search for lower states, in our DFT code, 8 runs (144 atoms): 35 to 83 s each on one H100.", "HSE06 saddle search and single point, in our DFT code, 4 runs (144 atoms): 26 to 40 s each on one H100.", "r²SCAN relaxation and single point, in our DFT code, 4 runs (144 atoms): 135 to 188 s each on 8 vCPUs (AMD EPYC).", "HSE06 relaxation and single point, in our DFT code, 4 runs (144 atoms): 21 to 22 s each on one H100.", "the whole cell's rough r²SCAN force constants, by finite differences, in our DFT code, 10 runs (144 atoms): 126 to 148 s each on one H100.", "single points in r²SCAN, HSE06, DD-PBE0, HISS, with the search for lower states, in our DFT code, 6 runs (144 atoms): 37 to 44 s each on one H100."]}